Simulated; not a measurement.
{"material": "C2/c SrSiO₃(10-1) on P-3m1 HfS₂(0001)", "family": "junctions of semiconductors and insulators", "design": {"substrate": "HfS2", "film": "SrSiO3", "fit": 1}, "method": "One abrupt interface between two stoichiometric slabs in vacuum, at 0 K, with the film strained to the substrate. Indices are on the axes of each space group's standard setting. Each crystal was relaxed beforehand in r²SCAN+rVV10 in VASP. The learned potential PET-MAD ranked its faces and endings, and with D3 chose the arrangement, and but for magnetic metals and some other magnets set the film's thinning and inner displacements and each slab's far face, which DFT holds as they are. r²SCAN+rVV10 in our DFT code (PAW, 480 eV, dipole correction) relaxed up to 6 Å on each side of the interface, and the same atoms of each slab alone, for up to three pairs of endings. The values are those of the pair with the highest work of separation less the cost of its two cuts, which is the potential's less what the bare slabs gain in DFT. Band edges are those of the unstrained bulk crystals in HSE06, plus any spin–orbit shift from r²SCAN in VASP, lined up by the atoms' potentials in each slab's middle, and followed to the interface along any field there.", "check_against_measurements": {"summary": "The valence offsets were compared with published measurements on 103 pairs, whatever face was measured, and the conduction offsets on 40, many of them derived from measured gaps. They were 0.91 and 0.93 eV off (root mean square). Half of the valence offsets were within 0.38 eV, but 19 missed by over 1 eV, and the worst by 3.9 eV. Sorted afterwards, those with a face that is said to be made neutral by a partly filled plane, or with a warning of a field, did no better than predicting no change, and those with a gap of over 6 eV were about 1.2 eV off. The work and the dipole are unchecked. About a fifth of the library was added after this comparison: most of its magnets, ordered alloys and semimetals, every crystal of over 24 atoms, and those with Pr, Nd or a noble gas.", "properties": {"valence offset": {"bar": "missed, with a mean error in a change of 0.92 eV, against a bar of 0.35 and 1.76 for predicting no change", "least_change_taken_as_resolved": "0.95 eV"}, "conduction offset": {"bar": "missed, with a mean error in a change of 0.70 eV, against a bar of 0.35 and 1.42 for predicting no change", "least_change_taken_as_resolved": "0.95 eV"}}}, "warnings": ["Only those faces of SrSiO₃ that have small cells were tried, so it may have one of lower energy.", "Nothing tests how far the two crystals would react in time, or whether this interface could be grown. Other faces, endings or oxygen contents can give very different values."], "substrate": {"formula": "HfS2", "space_group": "P-3m1", "lattice_lengths_A": [3.63, 3.63, 5.885], "face": "(0001)", "cells_in_the_ending": 1, "outer_planes_before_relaxing": "S, Hf at 1.4 Å, S at 2.9 Å", "on_the_relaxed_bare_face": "each element's outermost atom lies at a depth of 0.0 Å for S and 1.4 Å for Hf", "hse06_gap_eV": 1.85, "r2scan_rvv10_gap_without_spin_orbit_coupling_eV": 1.33, "spin_orbit_coupling_included": true, "bare_ionisation_energy_eV": 6.81, "bare_electron_affinity_eV": 4.96}, "film": {"formula": "SrSiO3", "space_group": "C2/c", "lattice_lengths_A": [12.29, 7.119, 10.878], "face": "(10-1)", "cells_in_the_ending": 1, "outer_planes_before_relaxing": "O₂, Sr₂ at 1.0 Å, Si₂O₂ at 1.5 Å, O₄ at 1.7 Å", "on_the_relaxed_bare_face": "each element's outermost atom lies at a depth of 0.0 Å for O, 1.0 Å for Sr and 1.2 Å for Si", "note": "The lattice lengths are the unstrained crystal's, and the bare levels the strained film's.", "hse06_gap_eV": 6.46, "r2scan_rvv10_gap_without_spin_orbit_coupling_eV": 5.24, "spin_orbit_coupling_included": true, "bare_ionisation_energy_eV": 8.08, "bare_electron_affinity_eV": 1.62}, "fit": "1 cell of SrSiO₃(10-1) on 8 of HfS₂(0001), with [010] along [11-20], in 91.3 Å² and 216 atoms; the film is strained by +2.0% and −3.9% in the plane and +0.7% along its normal", "values": {"valence_offset_eV": -2.02, "conduction_offset_eV": 2.59, "work_of_separation_J_per_m2": 0.38, "shortest_distance_across_A": 2.05, "interface_dipole_eV": -0.75, "alignment": "straddling (type I), with the lower conduction edge in HfS₂ and the higher valence edge in HfS₂"}, "standard_errors": {}, "definitions": {"valence_offset_eV": "The film's valence edge less the substrate's.", "conduction_offset_eV": "The film's conduction edge less the substrate's.", "work_of_separation_J_per_m2": "The energy to part the interface into two relaxed slabs, with the film still strained.", "shortest_distance_across_A": "The shortest distance between an atom of the substrate and one of the film.", "interface_dipole_eV": "How far joining raises the film's levels against the substrate's, from where a common vacuum level puts them."}, "search": ["the learned potential PET-MAD, with D3's dispersion, relaxed 32 placings, and has a work of separation of 0.42 J/m² for this one", "HfS₂ ends, before relaxing and in one cell of its face, in S, Hf at 1.4 Å, S at 2.9 Å", "SrSiO₃ ends, before relaxing and in one cell of its face, in O₂, Sr₂ at 1.0 Å, Si₂O₂ at 1.5 Å, O₄ at 1.7 Å"], "other_endings": [], "bonding": "shortest distance across 2.05 Å (O–Hf, the film's atom first); contacts within 1.17 times their covalent radii and 0.7 Å of both atoms' shortest: O–Hf 1.1 per nm² at 2.05 Å, Sr–S 3.3 per nm² at 3.06–3.30 Å", "structure": {"cell_A": [[7.26, 0.0, 0.0], [0.0, 12.574, 0.0], [0.0, 0.0, 56.0]], "symbols": "S Hf S S Hf S S Hf S S Hf S S Hf S S Hf S S Hf S S Hf S S Hf S S Hf S S Hf S S Hf S S Hf S S Hf S S Hf S S Hf S S Hf S S Hf S S Hf S S Hf S S Hf S S Hf S S Hf S S Hf S S Hf S S Hf S S Hf S S Hf S S Hf S S Hf S S Hf S S Hf S O O Sr Sr Si Si O O O O O O Sr Sr Si Si O O O O O O O O Si Si Sr Sr O O O O Sr Sr Si Si O O O O O O Sr Sr Si Si O O O O O O O O Si Si Sr Sr O O O O Sr Sr Si Si O O O O O O Sr Sr Si Si O O O O O O O O Si Si Sr Sr O O O O Sr Sr Si Si O O O O O O Sr Sr Si Si O O O O O O O O Si Si Sr Sr O O", "substrate_atoms": 96, "positions_from_the_learned_potential_A": [[1.81, 1.04, 7.15], [7.25, 12.56, 8.58], [7.26, 2.09, 10.02], [1.81, 1.05, 13.03], [0.0, 0.0, 14.46], [-0.0, 2.1, 15.9], [1.81, 1.05, 18.91], [0.0, 0.0, 20.35], [-0.0, 2.1, 21.79], [1.84, 0.99, 24.69], [7.24, 0.01, 26.1], [7.22, 2.11, 27.5], [5.44, 1.04, 7.15], [3.62, 12.56, 8.58], [3.63, 2.09, 10.02], [5.44, 1.05, 13.03], [3.63, 0.0, 14.46], [3.63, 2.1, 15.9], [5.44, 1.05, 18.91], [3.63, 0.0, 20.35], [3.63, 2.1, 21.79], [5.41, 1.0, 24.69], [3.65, 0.02, 26.2], [3.62, 2.16, 27.59], [3.63, 4.18, 7.15], [1.81, 3.13, 8.58], [1.81, 5.23, 10.02], [3.63, 4.19, 13.03], [1.81, 3.14, 14.46], [1.81, 5.24, 15.9], [3.63, 4.19, 18.91], [1.81, 3.14, 20.35], [1.81, 5.24, 21.79], [3.57, 4.21, 24.69], [1.78, 3.1, 26.11], [1.76, 5.16, 27.58], [1.81, 7.33, 7.15], [7.25, 6.27, 8.58], [7.26, 8.38, 10.02], [1.81, 7.33, 13.03], [7.26, 6.29, 14.46], [-0.0, 8.38, 15.9], [1.81, 7.33, 18.91], [7.26, 6.29, 20.35], [-0.0, 8.38, 21.79], [1.75, 7.56, 25.07], [7.19, 6.26, 26.12], [7.0, 8.07, 27.9], [7.26, 4.18, 7.15], [5.44, 3.13, 8.58], [5.44, 5.23, 10.02], [7.26, 4.19, 13.03], [5.44, 3.14, 14.46], [5.44, 5.24, 15.9], [7.26, 4.19, 18.91], [5.44, 3.14, 20.35], [5.44, 5.24, 21.79], [7.24, 4.2, 24.68], [5.41, 3.16, 26.1], [5.38, 5.18, 27.54], [5.44, 7.33, 7.15], [3.62, 6.27, 8.58], [3.63, 8.38, 10.02], [5.44, 7.33, 13.03], [3.63, 6.29, 14.46], [3.63, 8.38, 15.9], [5.44, 7.33, 18.91], [3.63, 6.29, 20.35], [3.63, 8.38, 21.79], [5.38, 7.44, 24.82], [3.56, 6.29, 26.15], [3.72, 8.14, 27.92], [3.63, 10.47, 7.15], [1.81, 9.42, 8.58], [1.81, 11.52, 10.02], [3.63, 10.48, 13.03], [1.81, 9.43, 14.46], [1.81, 11.53, 15.9], [3.63, 10.48, 18.91], [1.81, 9.43, 20.35], [1.81, 11.53, 21.79], [3.43, 10.33, 25.23], [1.73, 9.47, 27.2], [1.8, 11.96, 27.76], [7.26, 10.47, 7.15], [5.44, 9.42, 8.58], [5.44, 11.52, 10.02], [7.26, 10.48, 13.03], [5.44, 9.43, 14.46], [5.44, 11.53, 15.9], [7.26, 10.48, 18.91], [5.44, 9.43, 20.35], [5.44, 11.53, 21.79], [0.11, 10.29, 25.2], [5.39, 9.41, 26.44], [5.46, 11.62, 27.74], [5.08, 9.0, 48.85], [2.96, 2.71, 48.85], [4.2, 0.93, 47.84], [3.85, 7.22, 47.84], [5.56, 9.86, 47.64], [2.48, 3.57, 47.64], [0.83, 3.54, 47.36], [7.22, 9.83, 47.37], [1.74, 7.85, 47.09], [6.31, 1.56, 47.09], [5.18, 11.39, 47.34], [2.87, 5.1, 47.35], [0.52, 5.83, 46.26], [0.26, 12.12, 46.25], [7.1, 2.71, 46.35], [0.95, 9.0, 46.35], [3.14, 2.79, 46.27], [4.91, 9.07, 46.27], [2.84, 0.29, 45.67], [5.21, 6.58, 45.68], [6.36, 3.8, 45.45], [1.69, 10.09, 45.45], [7.2, 8.19, 45.28], [0.84, 1.9, 45.28], [2.5, 1.76, 45.14], [5.55, 8.05, 45.14], [3.9, 10.86, 44.8], [4.14, 4.57, 44.8], [1.58, 5.4, 44.16], [6.46, 11.68, 44.15], [2.89, 2.35, 43.72], [5.16, 8.63, 43.71], [0.46, 9.57, 43.11], [0.33, 3.28, 43.11], [1.92, 6.1, 42.77], [6.12, 12.38, 42.77], [4.47, 12.26, 42.58], [3.58, 5.97, 42.59], [5.36, 4.11, 42.45], [2.68, 10.39, 42.45], [1.55, 7.58, 42.36], [6.5, 1.29, 42.36], [4.02, 2.03, 41.55], [4.02, 8.31, 41.55], [3.43, 11.46, 41.55], [4.61, 5.17, 41.55], [6.77, 11.46, 41.55], [1.27, 5.17, 41.55], [6.5, 9.05, 40.73], [1.54, 2.77, 40.74], [2.68, 12.52, 40.64], [5.36, 6.24, 40.65], [3.58, 4.37, 40.51], [4.47, 10.65, 40.51], [6.12, 10.53, 40.32], [1.92, 4.24, 40.32], [0.33, 7.06, 39.99], [0.46, 0.77, 39.99], [5.19, 1.67, 39.38], [2.86, 7.95, 39.38], [6.49, 11.22, 38.94], [1.55, 4.93, 38.94], [4.09, 5.82, 38.33], [3.96, 12.11, 38.32], [5.55, 2.36, 37.99], [2.49, 8.64, 37.99], [0.84, 8.52, 37.8], [7.21, 2.23, 37.8], [1.73, 0.36, 37.67], [6.31, 6.65, 37.67], [5.18, 3.83, 37.58], [2.87, 10.12, 37.58], [0.39, 10.86, 36.77], [0.39, 4.57, 36.77], [7.06, 7.71, 36.77], [0.98, 1.43, 36.77], [3.14, 7.71, 36.77], [4.9, 1.43, 36.77], [2.87, 5.31, 35.95], [5.17, 11.6, 35.95], [6.31, 8.78, 35.86], [1.73, 2.49, 35.86], [7.21, 0.62, 35.73], [0.84, 6.91, 35.73], [2.49, 6.79, 35.54], [5.55, 0.5, 35.54], [3.97, 3.33, 35.21], [4.1, 9.6, 35.18], [1.41, 10.53, 34.44], [6.49, 4.29, 34.66], [2.84, 7.51, 34.17], [5.21, 1.2, 34.16], [0.53, 2.01, 33.53], [0.3, 8.32, 33.49], [1.88, 11.15, 33.06], [6.13, 4.86, 33.22], [4.47, 4.71, 33.07], [3.54, 10.97, 33.0], [5.32, 9.1, 32.88], [2.74, 2.8, 32.88], [1.6, 0.06, 32.55], [6.46, 6.32, 32.67], [3.94, 7.03, 32.08], [4.15, 0.79, 32.04], [3.47, 3.9, 31.99], [4.6, 10.18, 31.97], [6.79, 3.81, 32.14], [1.28, 10.22, 31.81], [6.48, 1.47, 31.14], [1.6, 7.75, 31.2], [2.67, 5.04, 31.26], [5.4, 11.33, 31.24], [3.62, 9.35, 30.92], [4.49, 3.08, 30.99], [6.15, 3.0, 30.81], [2.0, 9.19, 30.7], [0.15, 12.05, 30.3], [0.59, 5.7, 30.38], [6.72, 3.79, 29.59], [1.55, 9.73, 29.26]], "relaxed_positions_A": [[1.81, 1.04, 7.15], [7.25, 12.56, 8.58], [7.26, 2.09, 10.02], [1.81, 1.05, 13.03], [0.0, 0.0, 14.46], [0.0, 2.1, 15.9], [1.81, 1.05, 18.91], [0.0, 0.0, 20.35], [0.0, 2.1, 21.79], [1.83, 1.0, 24.68], [7.25, 0.01, 26.11], [7.23, 2.12, 27.5], [5.44, 1.04, 7.15], [3.62, 12.56, 8.58], [3.63, 2.09, 10.02], [5.44, 1.05, 13.03], [3.63, 0.0, 14.46], [3.63, 2.1, 15.9], [5.44, 1.05, 18.91], [3.63, 0.0, 20.35], [3.63, 2.1, 21.79], [5.41, 0.99, 24.69], [3.64, 0.03, 26.19], [3.62, 2.17, 27.57], [3.63, 4.18, 7.15], [1.81, 3.13, 8.58], [1.81, 5.23, 10.02], [3.63, 4.19, 13.03], [1.81, 3.14, 14.46], [1.81, 5.24, 15.9], [3.63, 4.19, 18.91], [1.81, 3.14, 20.35], [1.81, 5.24, 21.79], [3.58, 4.22, 24.67], [1.78, 3.12, 26.09], [1.77, 5.17, 27.58], [1.81, 7.33, 7.15], [7.25, 6.27, 8.58], [7.26, 8.38, 10.02], [1.81, 7.33, 13.03], [7.26, 6.29, 14.46], [0.0, 8.38, 15.9], [1.81, 7.33, 18.91], [7.26, 6.29, 20.35], [0.0, 8.38, 21.79], [1.75, 7.54, 25.03], [7.2, 6.28, 26.12], [6.99, 8.08, 27.9], [7.26, 4.18, 7.15], [5.44, 3.13, 8.58], [5.44, 5.23, 10.02], [7.26, 4.19, 13.03], [5.44, 3.14, 14.46], [5.44, 5.24, 15.9], [7.26, 4.19, 18.91], [5.44, 3.14, 20.35], [5.44, 5.24, 21.79], [7.24, 4.21, 24.66], [5.41, 3.17, 26.08], [5.38, 5.18, 27.53], [5.44, 7.33, 7.15], [3.62, 6.27, 8.58], [3.63, 8.38, 10.02], [5.44, 7.33, 13.03], [3.63, 6.29, 14.46], [3.63, 8.38, 15.9], [5.44, 7.33, 18.91], [3.63, 6.29, 20.35], [3.63, 8.38, 21.79], [5.38, 7.44, 24.8], [3.55, 6.29, 26.14], [3.73, 8.14, 27.91], [3.63, 10.47, 7.15], [1.81, 9.42, 8.58], [1.81, 11.52, 10.02], [3.63, 10.48, 13.03], [1.81, 9.43, 14.46], [1.81, 11.53, 15.9], [3.63, 10.48, 18.91], [1.81, 9.43, 20.35], [1.81, 11.53, 21.79], [3.43, 10.34, 25.21], [1.73, 9.47, 27.23], [1.81, 11.97, 27.77], [7.26, 10.47, 7.15], [5.44, 9.42, 8.58], [5.44, 11.52, 10.02], [7.26, 10.48, 13.03], [5.44, 9.43, 14.46], [5.44, 11.53, 15.9], [7.26, 10.48, 18.91], [5.44, 9.43, 20.35], [5.44, 11.53, 21.79], [0.11, 10.3, 25.19], [5.38, 9.42, 26.41], [5.45, 11.63, 27.74], [5.09, 8.99, 48.85], [2.97, 2.7, 48.85], [4.21, 0.92, 47.84], [3.86, 7.21, 47.84], [5.57, 9.85, 47.63], [2.49, 3.56, 47.64], [0.84, 3.53, 47.36], [7.22, 9.82, 47.36], [1.75, 7.84, 47.08], [6.31, 1.55, 47.09], [5.19, 11.38, 47.34], [2.87, 5.09, 47.35], [0.53, 5.82, 46.25], [0.27, 12.1, 46.25], [7.1, 2.7, 46.35], [0.96, 8.99, 46.35], [3.14, 2.78, 46.27], [4.92, 9.06, 46.26], [2.85, 0.28, 45.67], [5.22, 6.57, 45.67], [6.36, 3.79, 45.44], [1.69, 10.08, 45.45], [7.21, 8.18, 45.27], [0.85, 1.89, 45.27], [2.5, 1.75, 45.14], [5.56, 8.04, 45.14], [3.91, 10.85, 44.79], [4.15, 4.56, 44.79], [1.59, 5.39, 44.15], [6.47, 11.67, 44.15], [2.9, 2.34, 43.71], [5.16, 8.62, 43.71], [0.47, 9.56, 43.11], [0.33, 3.27, 43.1], [1.93, 6.09, 42.77], [6.13, 12.37, 42.77], [4.47, 12.25, 42.58], [3.59, 5.96, 42.58], [5.37, 4.09, 42.45], [2.69, 10.38, 42.45], [1.55, 7.57, 42.36], [6.51, 1.28, 42.36], [4.03, 2.02, 41.55], [4.03, 8.3, 41.54], [3.44, 11.45, 41.54], [4.62, 5.16, 41.54], [6.78, 11.45, 41.55], [1.28, 5.16, 41.55], [6.51, 9.04, 40.73], [1.55, 2.76, 40.73], [2.69, 12.51, 40.64], [5.37, 6.22, 40.64], [3.59, 4.36, 40.51], [4.47, 10.64, 40.51], [6.13, 10.52, 40.32], [1.93, 4.23, 40.32], [0.33, 7.05, 39.98], [0.47, 0.76, 39.99], [5.19, 1.66, 39.37], [2.87, 7.94, 39.37], [6.5, 11.21, 38.93], [1.56, 4.92, 38.93], [4.1, 5.81, 38.32], [3.96, 12.1, 38.32], [5.56, 2.35, 37.99], [2.5, 8.63, 37.99], [0.84, 8.51, 37.8], [7.22, 2.22, 37.8], [1.74, 0.35, 37.66], [6.32, 6.64, 37.66], [5.18, 3.82, 37.57], [2.88, 10.11, 37.57], [0.4, 10.85, 36.76], [0.4, 4.56, 36.76], [7.07, 7.7, 36.76], [0.99, 1.42, 36.76], [3.15, 7.7, 36.76], [4.91, 1.42, 36.76], [2.88, 5.3, 35.95], [5.18, 11.59, 35.95], [6.32, 8.76, 35.86], [1.74, 2.48, 35.86], [7.22, 0.61, 35.72], [0.84, 6.9, 35.73], [2.5, 6.78, 35.54], [5.56, 0.49, 35.54], [3.97, 3.31, 35.21], [4.1, 9.59, 35.19], [1.42, 10.52, 34.45], [6.49, 4.28, 34.67], [2.85, 7.5, 34.16], [5.21, 1.19, 34.16], [0.53, 2.01, 33.54], [0.3, 8.32, 33.51], [1.89, 11.15, 33.07], [6.12, 4.86, 33.24], [4.47, 4.71, 33.08], [3.54, 10.97, 33.01], [5.33, 9.09, 32.89], [2.74, 2.79, 32.89], [1.59, 0.06, 32.56], [6.45, 6.32, 32.68], [3.95, 7.02, 32.08], [4.14, 0.78, 32.05], [3.46, 3.9, 32.0], [4.61, 10.18, 31.98], [6.78, 3.82, 32.15], [1.28, 10.22, 31.82], [6.48, 1.47, 31.16], [1.61, 7.74, 31.2], [2.67, 5.04, 31.27], [5.41, 11.33, 31.26], [3.63, 9.36, 30.93], [4.49, 3.09, 31.0], [6.15, 3.0, 30.82], [2.01, 9.19, 30.72], [0.17, 12.07, 30.35], [0.58, 5.7, 30.42], [6.72, 3.79, 29.6], [1.57, 9.71, 29.27]], "largest_force_eV_per_A": 0.071}, "run_times": ["structure search with the learned potential PET-MAD and D3 (216 atoms): 630 s on 16 vCPUs (AMD EPYC).", "r²SCAN+rVV10 potentials and edges of a bulk crystal in our DFT code, 2 runs (3 to 30 atoms): 5 to 16 s each on 16 vCPUs (AMD EPYC).", "HSE06 band edges of a bulk crystal in our DFT code (3 atoms): 8 s on 16 vCPUs (AMD EPYC).", "HSE06 band edges of a bulk crystal in our DFT code (30 atoms): 9 s on 60 vCPUs (AMD EPYC).", "r²SCAN+rVV10 relaxation of a slab in our DFT code, 3 runs (96 to 216 atoms): 28 to 325 s each on 16 vCPUs (AMD EPYC, Intel Xeon).", "r²SCAN+rVV10 single point of a slab in our DFT code, 3 runs (96 to 216 atoms): 32 to 643 s each on 16 vCPUs (AMD EPYC, Intel Xeon)."]}